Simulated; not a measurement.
{"film": "amorphous InGaZnO₄ (cooled at 3 K/ps)", "defect": "an added H₂ molecule", "series": "H₂ molecules in amorphous InGaZnO₄ (cooled at 3 K/ps), from site to site", "method": "Plane-wave PAW DFT in our DFT code, at the one k-point (¼, ¼, ¼) and at the film's own fixed lattice. r²SCAN found the structures, with the middle of a smooth cutoff at 330 eV in the searches and then at 540 eV. HSE06, DD-PBE0 and HISS are single points at those structures, at 510 eV. DD-PBE0 has 1/ε∞ = 0.275 of exact exchange, by the film's calculated ε∞, and HISS is a double range-separated hybrid. An even number of electrons was relaxed without spin, and then tested for a lower magnetic state in r²SCAN, but in the hybrids only at saddles with a narrow gap. \"HSE06, relaxed\" is no single point, but has each structure converged again in HSE06. At each charge DFT relaxed starting structures about the site, and for a full shell that stayed there a learned potential proposed more. The lowest form at the site was taken, which needn't be the lowest in the cell. Where hops were searched, it then settled, step by step, into any lower minimum that it reaches with its electrons kept, either over less than 0.2 eV or, if that minimum is no hop away, by a way no higher than its lowest hop. Values are for the settled form unless they say otherwise. Only intact H₂ was searched, and a split pair may lie lower. Its turning is treated as a harmonic vibration, which is crude in a wide void. A hop moves an O or H by over 1.5 Å to another site, or changes what an H is bonded to. It keeps any trapped electrons at every minimum and saddle on its way, and in r²SCAN has a barrier back of at least 0.15 eV. Its barrier is r²SCAN's highest saddle over the start, with no zero-point energy or correction for images. Where it has several, those within 0.1 eV of that one were tested too, and some lower ones, as where its prefactor is large. Its rate adds the waiting time over any of them that lengthens the wait by a quarter or more in some method. An untested one may still be the slowest. A rate is along that one way, and counts no time in any minimum but the start. A hop's end may fall further. A single hop may be undone, so these aren't the activation energies of diffusion. Climbing-image nudged elastic bands (NEBs) ran towards the likeliest neighbouring minima. A saddle was sought at each hump, and any that converged was relaxed down both sides, until saddles, or NEBs with no hump, joined the two ends, or a few rounds had run. The lowest hops found are given, with each sort of end in turn. Rates are from harmonic transition-state theory with quantum modes and no thermal expansion, times Skodje and Truhlar's tunnelling factor for a parabolic barrier. A prefactor is one saddle's rate divided by exp(−barrier/kT), so it includes the zero-point energy, which the barrier leaves out. Every method's rate has r²SCAN's prefactor, in which any other mode within 15 cm⁻¹ of zero counts as 15. The modes are the whole cell's, at the lower cutoff. Structures and charges are r²SCAN's. In, Ga and Zn count as bonded to O within 2.65, 2.35 and 2.5 Å, and to H within 2.45, 2.2 and 2.25. A bond to O is broken or made if it passes that by 0.15 Å on both sides. Coordinates are in Å from the O, the vacant site, the H or the middle of two H.", "film's_making": "The film is modelled by 8 cubic, periodic and stoichiometric cells of 168 atoms, with no surface and no hydrogen of their own. A learned potential cooled each from a melt, at 3 K/ps from 1,900 to 700 K, at no pressure. r²SCAN relaxed the cells to zero pressure, though a cube keeps a shear stress of about 1 GPa, and aged them: it put a vacancy (neutral, and +2) or a proton at each O, or a hydride beside each metal atom, relaxed, undid that and relaxed again, and kept any form that was over 0.04 eV lower with no O–O or metal–metal bond. A wider search can still find lower ones. A sputtered or ALD film isn't made so, and its structure may differ.", "known_errors": "At 34 sites r²SCAN's search was repeated with twice the effort and another seed. Of their 50 lowest barriers, 37 stayed within 0.05 eV. The rest moved by a median of 24%, and three several-fold, mostly as the defect began in another form. At the full cutoff and with opposite finite differences, 12 hops' r²SCAN prefactors moved by 0.08 of a decade (root mean square; 20%), but the harmonic approximation itself wasn't tested. Converged again in cells eight times as large, in r²SCAN at the lower cutoff, 61 barriers moved by 0.10 eV (root mean square; 12% of their mean), and most where the defect rearranges the film widely. Nine more had saddles whose filled level lay over r²SCAN's conduction edge or within 0.3 eV of it, and at least four of those ionised. Even with their electrons kept at the defect, the nine fell by 25% on average (17% in HSE06 at those structures), and two by over 75%. At the same structures, 31 r²SCAN barriers differed in VASP by 0.05 eV (root mean square; 6%). Against the RPA at the same structures, 36 barriers of defects with H were on average 12% lower in r²SCAN, and 7 to 8% in HSE06 and DD-PBE0, while HISS's scattered by 12%. For 24 of bare vacancies, the root mean square difference was 5% in HSE06 and DD-PBE0, 10% in r²SCAN and 14% in HISS.", "lab_check": "We found no measured barrier or rate that is known to be this defect's, so these values are unchecked. Models of films' anneals and transistors' drift that were built on like calculations have missed their tests against measurements.", "cell": {"atoms": "In24 Ga24 Zn24 O96", "side_Å": 12.9, "film's_density_g/cm³": 5.88}, "site": "cell 6, site 103, an O that was chosen beside its cell's widest void", "charges": [{"charge": "0", "start": {"hydrogen_is": "H₂", "hydrogen": [{"nearest_O_Å": 2.139, "other_H_Å": 0.753, "Bader_charge_e": 0.06}, {"nearest_O_Å": 2.449, "other_H_Å": 0.753, "Bader_charge_e": -0.07}]}, "search": "66 relaxations at neighbouring places, 30 NEBs and 37 saddles", "hops": [{"hop": "H₂ moves to another place", "saddles_on_the_way": 2, "H_moves_Å": [3.45, 3.39], "film's_change": {"furthest_move": "O by 0.76 Å", "move_over_0.5_Å": "1 O", "bonds_broken": "1 Zn–O", "bonds_made": "1 Ga–O and 1 Zn–O"}, "saddle": {"its_unstable_mode_moves_most": "H", "hydrogen": [{"nearest_O_Å": 1.872, "its_metals": "Zn at 2.22 Å (3 O)", "other_H_Å": 0.757, "Bader_charge_e": 0.06}, {"nearest_O_Å": 2.108, "its_metals": "Zn at 2.03 Å (3 O)", "other_H_Å": 0.757, "Bader_charge_e": -0.06}], "atoms_within_3.5_Å_of_the_moving_H_xyz": "H 0.00 0.00 0.00; H 0.47 0.39 -0.44; O -1.32 -0.11 1.32; Zn 2.05 -0.83 -0.11; O 1.01 2.29 -1.19; In -2.73 0.60 -0.03; O 1.30 -2.35 0.88; In -0.47 -1.96 2.01; O 2.16 -0.31 -1.94; O -2.62 -0.94 -1.41; O 2.91 0.36 1.09; O -1.99 2.14 -1.14; In 0.76 1.04 -2.93; Ga -0.58 3.23 -0.81"}, "end": {"hydrogen_is": "H₂", "hydrogen": [{"nearest_O_Å": 2.139, "other_H_Å": 0.75, "Bader_charge_e": 0.02}, {"nearest_O_Å": 2.325, "other_H_Å": 0.75, "Bader_charge_e": -0.03}]}, "end_over_the_start_eV": {"r²SCAN": 0.06, "HSE06": 0.05, "DD-PBE0": 0.07, "HISS": 0.12, "HSE06, relaxed": 0.06}, "barrier_eV": {"r²SCAN": 0.25, "HSE06": 0.24, "DD-PBE0": 0.25, "HISS": 0.31, "HSE06, relaxed": 0.25}, "barrier's_range_across_methods": {"eV": 0.07, "percent_of_their_mean": 26}, "notes": ["It has no rates, as the start or the saddle has another imaginary mode, or the saddle none."]}, {"hop": "from H₂ to one H on metal and a hydroxyl", "saddles_on_the_way": 1, "H_moves_Å": [1.95, 0.33], "film's_change": {"furthest_move": "Zn by 0.93 Å", "move_over_0.5_Å": "2 Zn", "bonds_broken": "2 Zn–O"}, "saddle": {"its_unstable_mode_moves_most": "H", "hydrogen": [{"nearest_O_Å": 1.255, "next_O_Å": 2.52, "between_those_O_Å": 2.95, "nearest_O's_metals": "Zn at 1.99 Å (4 O), Zn at 2.08 Å (4 O), In at 2.12 Å (5 O)", "other_H_Å": 0.999, "Bader_charge_e": 0.4}, {"nearest_O_Å": 2.239, "its_metals": "Zn at 1.88 Å (3 O)", "other_H_Å": 0.999, "Bader_charge_e": -0.4}], "atoms_within_3.5_Å_of_the_moving_H_xyz": "H 0.00 0.00 0.00; H 0.35 0.84 0.41; O -0.27 -1.19 -0.30; Zn 1.75 -0.16 -1.50; Zn 1.20 -1.83 0.87; Zn -2.09 -0.94 0.68; O -2.37 0.85 0.09; Zn 1.97 1.19 1.29; O 0.67 1.01 -2.54; O 1.57 -0.54 2.35; O 2.54 1.57 -0.54; O 2.61 -1.51 -0.49; O -1.41 -1.38 2.40; In -0.67 -2.73 -1.70; In 1.07 2.88 -1.47; O -0.91 1.82 2.73; In -0.20 -0.08 3.40", "imaginary_wavenumber_cm⁻¹": 979}, "end": {"hydrogen_is": "one H on metal and a hydroxyl", "hydrogen": [{"nearest_O_Å": 0.975, "next_O_Å": 2.28, "between_those_O_Å": 3.17, "nearest_O's_metals": "Zn at 2.05 Å (4 O), Zn at 2.12 Å (4 O), In at 2.13 Å (5 O)", "other_H_Å": 2.432, "Bader_charge_e": 0.6}, {"nearest_O_Å": 2.501, "its_metals": "Zn at 1.65 Å (3 O), In at 2.20 Å (5 O)", "other_H_Å": 2.432, "Bader_charge_e": -0.44}]}, "end_over_the_start_eV": {"r²SCAN": 0.11, "HSE06": 0.02, "DD-PBE0": 0.02, "HISS": 0.02, "HSE06, relaxed": 0.02}, "barrier_eV": {"r²SCAN": 0.78, "HSE06": 0.8, "DD-PBE0": 0.81, "HISS": 0.91, "HSE06, relaxed": 0.8}, "barrier's_range_across_methods": {"eV": 0.13, "percent_of_their_mean": 16}, "zero-point_change_eV": -0.06, "rates": {"100 °C": {"prefactor_THz": 33.0, "log10_of_the_rate_per_second": {"r²SCAN": 3.0, "HSE06": 2.8, "DD-PBE0": 2.5, "HISS": 1.2, "HSE06, relaxed": 2.8}, "range_in_decades": 1.8, "H's_rate_over_D's": 4.0}, "250 °C": {"prefactor_THz": 11.0, "log10_of_the_rate_per_second": {"r²SCAN": 5.5, "HSE06": 5.4, "DD-PBE0": 5.2, "HISS": 4.3, "HSE06, relaxed": 5.4}, "range_in_decades": 1.3, "H's_rate_over_D's": 2.9}, "400 °C": {"prefactor_THz": 6.5, "log10_of_the_rate_per_second": {"r²SCAN": 7.0, "HSE06": 6.9, "DD-PBE0": 6.7, "HISS": 6.0, "HSE06, relaxed": 6.8}, "range_in_decades": 1.0, "H's_rate_over_D's": 2.4}}}, {"hop": "from H₂ to one H on metal and a hydroxyl", "saddles_on_the_way": 3, "H_moves_Å": [0.86, 2.69], "film's_change": {"furthest_move": "O by 0.77 Å", "move_over_0.5_Å": "2 O and 1 Zn", "bonds_broken": "1 Zn–O", "bonds_made": "1 Ga–O and 1 Zn–O"}, "saddle": {"its_unstable_mode_moves_most": "H", "hydrogen": [{"nearest_O_Å": 2.221, "its_metals": "Zn at 1.66 Å (3 O)", "other_H_Å": 1.118, "Bader_charge_e": -0.41}, {"nearest_O_Å": 1.132, "next_O_Å": 2.55, "between_those_O_Å": 2.95, "nearest_O's_metals": "Ga at 1.93 Å (4 O), Ga at 1.96 Å (4 O), In at 2.36 Å (5 O)", "other_H_Å": 1.118, "Bader_charge_e": 0.49}], "atoms_within_3.5_Å_of_the_moving_H_xyz": "H 0.00 0.00 0.00; H -0.44 -0.98 0.31; O 0.18 0.97 -0.55; Zn 0.93 -1.91 0.42; Ga -1.48 1.97 -0.30; In -0.05 -0.34 -2.50; O 1.35 -1.58 -1.48; Ga 1.91 1.85 -0.56; O 2.13 -0.96 1.58; O -2.83 0.84 -0.65; O -2.11 -1.35 1.84; O 2.70 1.86 1.06", "imaginary_wavenumber_cm⁻¹": 409}, "end": {"hydrogen_is": "one H on metal and a hydroxyl", "hydrogen": [{"nearest_O_Å": 2.412, "its_metals": "Zn at 1.86 Å (3 O), In at 1.95 Å (4 O)", "other_H_Å": 2.58, "Bader_charge_e": -0.43}, {"nearest_O_Å": 0.991, "next_O_Å": 1.87, "between_those_O_Å": 2.8, "nearest_O's_metals": "Ga at 1.93 Å (4 O), Ga at 1.95 Å (4 O)", "other_H_Å": 2.58, "Bader_charge_e": 0.63}]}, "end_over_the_start_eV": {"r²SCAN": 0.52, "HSE06": 0.43, "DD-PBE0": 0.45, "HISS": 0.55, "HSE06, relaxed": 0.44}, "barrier_eV": {"r²SCAN": 0.8, "HSE06": 0.77, "DD-PBE0": 0.79, "HISS": 0.9, "HSE06, relaxed": 0.78}, "barrier's_range_across_methods": {"eV": 0.13, "percent_of_their_mean": 16}, "zero-point_change_eV": -0.04, "rates": {"100 °C": {"prefactor_THz": 7.4, "log10_of_the_rate_per_second": {"r²SCAN": 2.1, "HSE06": 2.4, "DD-PBE0": 2.2, "HISS": 0.7, "HSE06, relaxed": 2.3}, "range_in_decades": 1.8, "H's_rate_over_D's": 2.1}, "250 °C": {"prefactor_THz": 4.3, "log10_of_the_rate_per_second": {"r²SCAN": 5.0, "HSE06": 5.2, "DD-PBE0": 5.0, "HISS": 3.9, "HSE06, relaxed": 5.1}, "range_in_decades": 1.3, "H's_rate_over_D's": 1.9}, "400 °C": {"prefactor_THz": 3.0, "log10_of_the_rate_per_second": {"r²SCAN": 6.5, "HSE06": 6.7, "DD-PBE0": 6.6, "HISS": 5.7, "HSE06, relaxed": 6.6}, "range_in_decades": 1.0, "H's_rate_over_D's": 1.8}}}]}], "note_on_the_runs": "A run of rough relaxations has up to four, with the time of all and the steps of the longest.", "run_times": ["rough r²SCAN relaxations of a search, in our DFT code, 18 runs (170 atoms): 95 to 563 s each on 8 vCPUs (AMD EPYC, Intel Xeon).", "rough r²SCAN bands, with their saddles and descents, in our DFT code, 30 runs (170 atoms): 195 to 1,867 s each on 8 vCPUs (AMD EPYC, Intel Xeon).", "r²SCAN saddle search and single point, in our DFT code, 3 runs (170 atoms): 281 to 335 s each on 8 vCPUs (AMD EPYC).", "single points in HSE06, DD-PBE0, HISS, with the search for lower states, in our DFT code, 6 runs (170 atoms): 38 to 51 s each on one H200.", "HSE06 saddle search and single point, in our DFT code, 3 runs (170 atoms): 34 to 44 s each on one H200.", "r²SCAN relaxation and single point, in our DFT code, 3 runs (170 atoms): 227 to 239 s each on 8 vCPUs (AMD EPYC).", "HSE06 relaxation and single point, in our DFT code, 3 runs (170 atoms): 22 to 26 s each on one H200.", "the whole cell's rough r²SCAN force constants, by finite differences, in our DFT code, 4 runs (170 atoms): 159 to 423 s each on one H200."]}